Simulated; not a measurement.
{"formula": "RaTeF", "space_group": "C2/m", "property": "electric field gradients and quadrupole couplings", "method": {"name": "r²SCAN+rVV10", "program": "dft", "known_error": "In our tests on 74 crystals, 83 quadrupole couplings of various elements lay typically 10% from the measured ones, and within 25% four times in five, though small ones can be far off."}, "notes": ["The gradients are for atoms at rest. Vzz is the tensor's principal value of largest size.", "Spin–orbit coupling is left out, which can move the gradients at and beside Te. In our tests it moved some heavy elements' by next to nothing, and Bi's in Bi₂Se₃ by over half.", "We haven't compared a gradient at Ra with measurement, so the known error doesn't cover it.", "The remaining notes are on the crystal's structure and ground state.", "Nearly all the compounds of Ra from which the hull is built are copies of like elements' compounds, so a missing competing phase is likelier than usual.", "The gap in r²SCAN+rVV10 is typically 20 to 30% too narrow, by our tests.", "With spin–orbit coupling a gap in r²SCAN+rVV10 is usually too narrow, so it needn't be nearer the real one than the gap without."], "structure": {"cell": {"a": 6.763, "b": 6.829, "c": 7.884, "beta": 103.27}, "sites": [["Ra", "4i", 0.2156, 0, 0.8207], ["Te", "4i", 0.3336, 0, 0.363], ["F", "4g", 0, 0.2358, 0]], "relaxed_in": "r²SCAN+rVV10", "starting_structure": "a guess, made by putting other elements into another crystal's structure, with its cell estimated from like compounds, by learned potentials and a fit to DFT's volumes"}, "values": {"sites": {"Ra": {"Vzz_1e21_V_per_m2": 17.1, "asymmetry": 0.73}, "Te": {"Vzz_1e21_V_per_m2": 85.5, "asymmetry": 0.11}, "F": {"Vzz_1e21_V_per_m2": -0.92, "asymmetry": 0.3, "Vzz_axis": "at 48° to its shortest bond (to Ra)"}}}, "ground_state": {"method": "r²SCAN+rVV10", "program": "dft", "energy_above_hull_meV_per_atom": 17, "magnetic_order": "none"}, "notes_on_the_results": {"notes": ["By Löwdin's projections, F's p orbital along the axis of Vzz holds 1.89 electrons, and the two across it 1.88 each on average. These counts move charge from anions to cations, so they compare only between sites with like neighbours, and to about 0.03 electron. In our tests an imbalance of under 0.2 electron followed the gradient poorly."]}, "run_times": {"this_property": ["r²SCAN+rVV10 single point with electric field gradients (6 atoms, 240 k-points): 32 s on 4 vCPUs (Intel Xeon).", "r²SCAN+rVV10 single point (6 atoms, 240 k-points): 37 s on 4 vCPUs (Intel Xeon).", "Together these used 4.6 vCPU-minutes."]}}